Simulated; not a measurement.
{"formula": "SrTiV2O8", "space_group": "C2/c", "property": "orbital make-up of the electronic states", "method": {"name": "r²SCAN, with Löwdin's projections of the states", "program": "our DFT code", "known_error": "In our tests on 61 crystals, our DFT code and VASP agreed within 0.05 eV on a centre and 1 point on a share nine times in ten, but another choice of orbitals often changes a share by 10 to 60% of itself, and typically moves a centre by 0.1 eV, or by 0.3 for an early metal's d and 0.7 for a metal's p."}, "notes": ["Our DFT code projects the states on free atoms' orbitals, made orthogonal by Löwdin's method, and our own script averages over energy, so counts and shares are approximate.", "A shell's centre is the mean energy of the middle 80% of its filled states, over all its element's atoms, and its marks are the means around their 10% and 90% points. Its count includes its share of the bonds, so a formally empty shell has one too.", "What a shell has below the lowest energy that is counted, as in the 2s bands of N, O and F, is left out, so its count can be short.", "Energies are from the valence-band top, and states are counted down to −12 eV. A shell may have gaps between its marks, so its centre is a mean and needn't be a level. Weight in a distant band can pull a mark far out, and the centre too.", "The shares of the highest filled and the lowest empty state are means over any states that are degenerate with them. Those within 0.3 eV can differ, since a flatter band nearby can outweigh that state.", "The rest of the states lies in shells that aren't named, such as most elements' outer s, or in no orbital, as between the atoms. Most metals' empty p shells aren't projected on, so their neighbours' counts and shares take in part of that weight.", "The empty d shell of Sr is projected on for the shares, and not for the counts.", "The d shell of Sr is wide enough to take in part of the neighbours' states, so its weight in the filled states can be too high.", "The remaining notes are on the crystal's structure and ground state.", "In our tests on thirteen oxides of pentavalent V, the gap in r²SCAN was from 13% narrower than the measured one to 30% wider, and more often wider."], "values": {"filled_shells": {"Ti 3d": {"electrons_per_atom": 1.9, "centre_eV": -3.17, "lower_mark_eV": -4.1, "upper_mark_eV": -1.3}, "V 3d": {"electrons_per_atom": 2.9, "centre_eV": -2.96, "lower_mark_eV": -4.0, "upper_mark_eV": -1.6}, "O 2p": {"electrons_per_atom": 4.8, "centre_eV": -1.97, "lower_mark_eV": -3.8, "upper_mark_eV": -0.4}}, "shares_within_0.3_eV_of_the_valence_band_top_percent": {"O 2p": 96, "V 3d": 1, "the rest": 1}, "shares_within_0.3_eV_of_the_conduction_band_bottom_percent": {"Ti 3d": 49, "V 3d": 41, "O 2p": 8, "the rest": 1}, "shares_of_the_highest_filled_state_percent": {"O 2p": 98, "V 3d": 1, "the rest": 1}, "shares_of_the_lowest_empty_state_percent": {"Ti 3d": 49, "V 3d": 45, "O 2p": 4, "Sr 4d": 1, "the rest": 1}}, "structure": {"cell": {"a": 16.464, "b": 5.579, "c": 8.578, "beta": 119.74}, "sites": [["Sr", "4e", 0, 0.6674, 0.25], ["Ti", "4c", 0.25, 0.25, 0], ["V", "8f", 0.1427, 0.2296, 0.2613], ["O", "8f", 0.0376, 0.2829, 0.0904], ["O", "8f", 0.1402, 0.0486, 0.8536], ["O", "8f", 0.1661, 0.4703, 0.4082], ["O", "8f", 0.2229, 0.2248, 0.1923]], "relaxed_in": "r²SCAN", "starting_structure": "a guess, made by putting other elements into another crystal's structure, and relaxing or resizing it with learned potentials"}, "ground_state": {"method": "r²SCAN", "program": "our DFT code", "energy_above_hull_meV_per_atom": 0, "magnetic_order": "none"}, "run_times": {"this_property": ["Our DFT code, r²SCAN single point with density of states, 2 runs (24 atoms, 100 k-points, 968-point k-mesh for the density of states): 69 to 73 s each on 16 vCPUs (AMD EPYC).", "Of these, the runs added for the analysis of the shells (methods run: r²SCAN) used 19 vCPU-minutes.", "Of these, the runs added for the analysis of the band edges (methods run: r²SCAN) used 18 vCPU-minutes.", "A calculation may also rest on runs that weren't added for it."]}}